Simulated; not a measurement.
{"formula": "La5AuAl19", "space_group": "I4mm", "property": "plasma frequency and Fermi velocity", "method": {"name": "r²SCAN", "program": "The DFT code and BoltzTraP2 26.3.1", "known_error": "In our tests on 28 metals, its plasma frequencies missed the measured ones by 13% in the median and were mostly too high, most of all in the magnets Fe and FeSn, at 1.7 and 2.6 times the measured."}, "notes": ["BoltzTraP2 interpolated the bands from 5724 irreducible k-points. The sums over the Fermi surface are at 300 K, without spin–orbit coupling. The plasma frequency is Drude's, unscreened. All electrons are taken to have one mean free path λ, which isn't calculated. Correlations that make electrons heavier are left out."], "values": {"plasma_frequency_eV": 3.1, "rms_fermi_velocity_1e5_m_per_s": 3.89, "resistivity_times_mean_free_path_1e-16_ohm_m2": 22.6, "lowest_plasma_frequency_eV": 2.62, "highest_plasma_frequency_eV": 3.32, "resistivity_times_mean_free_path_along_best_axis_1e-16_ohm_m2": 20.2, "resistivity_times_mean_free_path_along_worst_axis_1e-16_ohm_m2": 29.3}, "structure": {"cell": {"a": 4.364, "c": 55.507}, "sites": [["La", "2a", 0, 0, 0], ["La", "2a", 0, 0, 0.1982], ["La", "2a", 0, 0, 0.3997], ["La", "2a", 0, 0, 0.5976], ["La", "2a", 0, 0, 0.7989], ["Au", "2a", 0, 0, 0.4743], ["Al", "2a", 0, 0, 0.0745], ["Al", "2a", 0, 0, 0.1207], ["Al", "2a", 0, 0, 0.2757], ["Al", "2a", 0, 0, 0.3219], ["Al", "2a", 0, 0, 0.5194], ["Al", "2a", 0, 0, 0.675], ["Al", "2a", 0, 0, 0.7214], ["Al", "2a", 0, 0, 0.8759], ["Al", "2a", 0, 0, 0.9219], ["Al", "4b", 0, 0.5, 0.0476], ["Al", "4b", 0, 0.5, 0.1479], ["Al", "4b", 0, 0.5, 0.2486], ["Al", "4b", 0, 0.5, 0.3489], ["Al", "4b", 0, 0.5, 0.4499]], "relaxed_in": "r²SCAN", "starting_structure": "a guess, made by putting other elements into another crystal's structure, and relaxing or resizing it with learned potentials"}, "ground_state": {"method": "r²SCAN", "program": "dft", "energy_above_hull_meV_per_atom": 5, "magnetic_order": "none"}, "notes_on_the_results": {"notes": ["The plasma frequency is 3.32 eV in the ab plane and 2.62 along c, with a root mean square of 3.10. On their own k-mesh, these sums have 0.52 states per eV and atom at the Fermi level.", "The resistivity times λ is 20.2 × 10⁻¹⁶ Ω m² in the ab plane and 29.3 along c, with a harmonic mean of 22.6."]}, "run_times": {"this_property": ["r²SCAN single point with band energies, 20 runs (25 atoms, 81 k-points): from 20 s (bands at 28 k-points) to 3.2 min (bands at 954 k-points) on 16 vCPUs (AMD EPYC), summing to 42 min.", "BoltzTraP2, band interpolation and Boltzmann transport, 6 runs (25 atoms, 14 bands): from 2 s (28 irreducible k-points) to 31 s (2,040 irreducible k-points) on 4 vCPUs, summing to 52 s.", "BoltzTraP2, band interpolation and Boltzmann transport (25 atoms, 14 bands, 5,724 irreducible k-points): 3.1 min on 32 vCPUs (AMD EPYC).", "Together these used 13 vCPU-hours."]}}